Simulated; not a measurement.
{"subject": "Diffusion of Ar along the Σ5 (310)[001] symmetric tilt boundary of Rh (fcc)", "series": ["Solutes and the host's own atoms diffusing along the Σ5 (310)[001] symmetric tilt boundary of Rh (fcc), in which the moving element changes", "Diffusion of Ar along grain boundaries of Rh (fcc), in which the boundary changes", "Diffusion of Ar along the Σ5 (310)[001] symmetric tilt boundary of metals, in which the host changes"], "method": "Plane-wave PAW r²SCAN, at a cutoff of 450 eV, with no spin–orbit coupling, zero-point energy, tunnelling or entropy. The periodic cell has 152 sites and one defect, 9.7 Å from its images. Its size is fixed, as are the atoms at its second boundary, 11.8 Å away. The perfect crystal's cell has 108 sites, and meshes that are about as dense. A learned potential proposed the defect's forms and the hops between them, some of several atoms at once, within about 4.5 Å of the boundary. An optimiser of ours then relaxed on r²SCAN's forces the forms that might be lowest, and the forms and saddles of the lowest routes, aiming at 0.03 eV/Å, on 4 k-points and with a Gaussian smearing of 0.25 eV. Those runs had no spin. It passed by those of the host's hops that the potential, corrected by the case's DFT results, put about 0.3 eV or more under their route's top. Hops in which atoms pass from site to site in a ring round the cell were left out. Each relaxed hop was traced from end to end, in steps that move no atom by more than about 1 Å, so a short one may have no points but its ends and its top. No frequencies were calculated. Each energy is a single point on 28 k-points, with a search for lower electronic states, extrapolated from a smearing of 0.15 eV. There the program solves a few k-points and interpolates to the rest, and the search's trials take a coarser mesh. The other methods are such single points on r²SCAN's deciding structures, on 28 k-points, scaled to their own volume of Rh: PBEsol (360 eV, lengths × 0.9943) and RPBE (360 eV, lengths × 1.0142). Lengths, charges and moments are r²SCAN's. A route is a chain of hops that carries Ar on without end, at least partly along the named direction, and its migration barrier is its highest point over that defect's lowest form. A guest and its vacancy or extra atom travel together, within about half the cell's width, so routes on which they part are left out. Each activation energy counts from the lowest state in its own cell, so where the boundary binds the mover it can have a higher one than the crystal and still carry more. An activation energy adds the cost of forming that defect from the lowest state of Ar in the same cell, with the host's atoms taken from or given to the perfect crystal.", "known_errors": "In random cases without a gap, a second search, twice as hard and on another potential, changed the easiest direction's value by 0.03 eV on average (2% of the mean value), and by over 0.1 eV in 4 of 32, and the other direction's by 0.02 eV on average (1% of the mean value), and by over 0.1 eV in 3 of 32. In tests, mostly of metals' grain boundaries, a new search in a cell of about twice the area changed the easiest direction's value by 0.15 eV on average (8% of the mean value), and by over 0.1 eV in 7 of 12, and the other direction's by 0.13 eV on average (6% of the mean value), and by over 0.1 eV in 3 of 11. One ordered boundary or interface at 0 K isn't a real one, which is more disordered and has many routes.", "lab_check": "This sort missed its lab check, of activation energies in metals. Differences between guests in one metal were off by 0.41 eV, or 148% of their measured size. Differences between metals' self-diffusion were off by 0.50 eV, or 54% of their measured size. Most guests' measurements are of the triple product, which includes segregation, and were compared with the route's top over the guest in the perfect crystal. The median of three of our higher-energy boundaries stood for a polycrystal. Each was taken in its easiest direction, though a real polycrystal needs the harder ones too.", "clean_boundary": {"method": "r²SCAN", "crystal": "fcc", "sigma": 5, "disorientation_deg": 36.87, "energy_J_m2": 1.458, "excess_volume_A": 0.35, "work_of_separation_J_m2": 4.14, "roomiest_hole_radius_A": 2.08, "roomiest_hole_radius_in_the_bulk_A": 1.9, "repeat_in_coincidence_cells": 1, "found_by": "A search of 3,467 trials on interatomic potentials, ranked by the learned PET-MAD, varied the grains' slide, the boundary's number of atoms and its repeat, at the crystal's composition. r²SCAN relaxed the lowest candidates, and this is the lowest of those that ended soundly, or the simplest that ties with it."}, "doubts": ["Some of these results are doubtful; see the notes after them."], "in_the_perfect_crystal": [{"defect": "Ar on a site", "searched": {"PET-MAD": {"starts": 5, "forms": 1}, "r²SCAN": {"forms": 1}}, "forms": [{"form": "A", "Ar": {"neighbours_A": {"Rh": [2.77, 2.77, 2.77, 2.77, 2.77, 2.77, 2.77, 2.77, 2.77, 2.77, 2.77, 2.77]}, "next_atom_beyond_those_A": 3.78, "Voronoi_volume_A3": 15.0, "from_the_nearest_Rh_site_A": 0.0, "Bader_charge_e": -0.1}, "over_the_lowest_form_eV": {"r²SCAN": 0.0}}], "lowest_form_over_the_lowest_state_of_Ar_here_eV": {"r²SCAN": 0.0, "PBEsol": 0.0, "RPBE": 0.0}}, {"defect": "Ar in place of Rh, with one Rh vacancy", "searched": {"PET-MAD": {"starts": 20, "forms": 4, "paths": 8}, "r²SCAN": {"forms": 2, "paths": 1}}, "forms": [{"form": "A", "Ar": {"neighbours_A": {"Rh": [2.46, 2.46, 2.46, 2.47]}, "next_atom_beyond_those_A": 3.05, "Voronoi_volume_A3": 17.9, "from_the_nearest_Rh_site_A": 1.34, "Bader_charge_e": -0.07}, "emptiest_Rh_site_before_it_was_emptied": {"neighbours_A": {"Rh": [2.69, 2.69, 2.69, 2.69, 2.69, 2.69, 2.69, 2.69, 2.69, 2.69, 2.69, 2.69]}, "next_atom_beyond_those_A": 3.8, "Voronoi_volume_A3": 13.7}, "nearest_atom_to_that_site_now_A": 1.35, "Ar_to_that_A": 1.35, "over_the_lowest_form_eV": {"r²SCAN": 0.0}}, {"form": "B", "Ar": {"neighbours_A": {"Rh": [2.75, 2.75, 2.75, 2.75, 2.75, 2.77, 2.77, 2.79, 2.79, 2.8, 2.82, 2.82]}, "next_atom_beyond_those_A": 3.73, "Voronoi_volume_A3": 15.1, "from_the_nearest_Rh_site_A": 0.07, "Bader_charge_e": -0.1}, "emptiest_Rh_site_before_it_was_emptied": {"neighbours_A": {"Rh": [2.69, 2.69, 2.69, 2.69, 2.69, 2.69, 2.69, 2.69, 2.69, 2.69, 2.69, 2.69]}, "next_atom_beyond_those_A": 3.8, "Voronoi_volume_A3": 13.7}, "nearest_atom_to_that_site_now_A": 2.56, "Ar_to_that_A": 4.59, "over_the_lowest_form_eV": {"r²SCAN": 1.34}}], "lowest_form_over_the_lowest_state_of_Ar_here_eV": {"r²SCAN": 0.36, "PBEsol": 0.62, "RPBE": 0.38}, "main_hops": [{"hop": 1, "between_forms": ["A", "B"], "atoms_that_move_A": [["Rh", 2.53], ["Ar", 1.28]], "Ar_at_the_top": {"neighbours_A": {"Rh": [2.53, 2.54, 2.6, 2.66, 2.81, 2.86, 2.97, 2.98, 2.99, 3.04, 3.07]}, "next_atom_beyond_those_A": 3.2, "Voronoi_volume_A3": 16.0, "Bader_charge_e": -0.09}, "top_over_its_two_ends_eV": {"r²SCAN": [2.35, 1.02]}, "top_over_the_lowest_form_eV": {"r²SCAN": 2.35}}], "lowest_route_in_any_direction": {"hops_in_a_repeat": 4, "repeat_A": 2.69, "highest_hop": 1, "migration_barrier_eV": {"r²SCAN": 2.35, "PBEsol": 2.48, "RPBE": 2.16}}}, {"defect": "Ar as an interstitial, or on a site beside an interstitial Rh atom", "not_calculated": "The learned potential put this defect's forms, and any routes that it found, over 1 eV above another's."}], "at_the_boundary": [{"defect": "Ar on a site", "searched": {"PET-MAD": {"starts": 23, "forms": 7}, "r²SCAN": {"forms": 1}}, "forms": [{"form": "A", "Ar": {"height_A": 0.61, "neighbours_A": {"Rh": [2.61, 2.62, 2.84, 2.84, 2.9, 2.9, 3.01, 3.06, 3.07, 3.07, 3.12]}, "next_atom_beyond_those_A": 3.27, "Voronoi_volume_A3": 17.8, "from_the_nearest_Rh_site_A": 0.38, "Bader_charge_e": -0.08}, "over_the_lowest_form_eV": {"r²SCAN": 0.0}}], "lowest_form_over_the_lowest_state_of_Ar_here_eV": {"r²SCAN": 0.0, "PBEsol": 0.0, "RPBE": 0.15}}, {"defect": "Ar in place of Rh, with one Rh vacancy", "searched": {"PET-MAD": {"starts": 167, "forms": 99, "paths": 196}, "r²SCAN": {"forms": 12, "paths": 9, "further_tops_looked_at": 5}}, "forms": [{"form": "A", "Ar": {"height_A": 0.66, "neighbours_A": {"Rh": [2.75, 2.75, 2.79, 3.01, 3.16, 3.16, 3.33, 3.33, 3.35, 3.4, 3.4]}, "next_atom_beyond_those_A": 3.44, "Voronoi_volume_A3": 21.4, "from_the_nearest_Rh_site_A": 1.21, "Bader_charge_e": -0.07}, "emptiest_Rh_site_before_it_was_emptied": {"height_A": 0.58, "neighbours_A": {"Rh": [2.45, 2.59, 2.59, 2.6, 2.61, 2.7, 2.7, 2.72, 2.72]}, "next_atom_beyond_those_A": 3.22, "Voronoi_volume_A3": 14.4}, "nearest_atom_to_that_site_now_A": 1.26, "Ar_to_that_A": 1.26, "host_atoms_well_off_their_sites": 2, "over_the_lowest_form_eV": {"r²SCAN": 0.0}}, {"form": "B", "Ar": {"height_A": 0.61, "neighbours_A": {"Rh": [2.63, 2.64, 2.72, 2.81, 2.86, 3.02, 3.06, 3.2, 3.24]}, "next_atom_beyond_those_A": 3.33, "Voronoi_volume_A3": 19.6, "from_the_nearest_Rh_site_A": 0.92, "Bader_charge_e": -0.07}, "emptiest_Rh_site_before_it_was_emptied": {"height_A": 0.58, "neighbours_A": {"Rh": [2.45, 2.59, 2.59, 2.6, 2.61, 2.7, 2.7, 2.72, 2.72]}, "next_atom_beyond_those_A": 3.22, "Voronoi_volume_A3": 14.4}, "nearest_atom_to_that_site_now_A": 1.86, "Ar_to_that_A": 1.86, "over_the_lowest_form_eV": {"r²SCAN": 0.8}}, {"form": "C", "Ar": {"height_A": 0.56, "neighbours_A": {"Rh": [2.55, 2.55]}, "next_atom_beyond_those_A": 2.86, "Voronoi_volume_A3": 18.1, "from_the_nearest_Rh_site_A": 0.46, "Bader_charge_e": -0.07}, "emptiest_Rh_site_before_it_was_emptied": {"height_A": 0.99, "neighbours_A": {"Rh": [2.7, 2.7, 2.72, 2.72, 2.72, 2.72, 2.73, 2.73, 2.73, 2.77]}, "next_atom_beyond_those_A": 3.31, "Voronoi_volume_A3": 16.0}, "nearest_atom_to_that_site_now_A": 2.66, "Ar_to_that_A": 3.24, "over_the_lowest_form_eV": {"r²SCAN": 1.52}}, {"form": "D", "Ar": {"height_A": 0.53, "neighbours_A": {"Rh": [2.66, 2.66, 2.73, 2.73, 2.98, 2.99, 3.02, 3.02, 3.08, 3.08, 3.18, 3.18, 3.24]}, "next_atom_beyond_those_A": 3.57, "Voronoi_volume_A3": 18.0, "from_the_nearest_Rh_site_A": 0.48, "Bader_charge_e": -0.08}, "emptiest_Rh_site_before_it_was_emptied": {"height_A": 0.99, "neighbours_A": {"Rh": [2.7, 2.7, 2.72, 2.72, 2.72, 2.72, 2.73, 2.73, 2.73, 2.77]}, "next_atom_beyond_those_A": 3.31, "Voronoi_volume_A3": 16.0}, "nearest_atom_to_that_site_now_A": 2.67, "Ar_to_that_A": 3.24, "over_the_lowest_form_eV": {"r²SCAN": 1.52}}, {"form": "E", "Ar": {"height_A": 0.63, "neighbours_A": {"Rh": [2.62, 2.65, 2.81, 2.83, 2.89, 2.92, 3.02, 3.02, 3.05, 3.06, 3.09, 3.26, 3.28]}, "next_atom_beyond_those_A": 3.39, "Voronoi_volume_A3": 17.6, "from_the_nearest_Rh_site_A": 0.36, "Bader_charge_e": -0.08}, "emptiest_Rh_site_before_it_was_emptied": {"height_A": 0.58, "neighbours_A": {"Rh": [2.45, 2.59, 2.59, 2.6, 2.61, 2.7, 2.7, 2.72, 2.72]}, "next_atom_beyond_those_A": 3.22, "Voronoi_volume_A3": 14.4}, "nearest_atom_to_that_site_now_A": 2.24, "Ar_to_that_A": 4.52, "over_the_lowest_form_eV": {"r²SCAN": 1.58}}, {"form": "F", "Ar": {"height_A": 0.42, "neighbours_A": {"Rh": [2.39, 2.78, 2.78, 2.79, 2.8, 2.81, 2.86, 2.89, 2.92, 3.2, 3.25]}, "next_atom_beyond_those_A": 3.7, "Voronoi_volume_A3": 16.7, "from_the_nearest_Rh_site_A": 0.16, "Bader_charge_e": -0.1}, "emptiest_Rh_site_before_it_was_emptied": {"height_A": 1.77, "neighbours_A": {"Rh": [2.45, 2.6, 2.63, 2.63, 2.64, 2.64, 2.67, 2.67, 2.72, 2.72]}, "next_atom_beyond_those_A": 3.56, "Voronoi_volume_A3": 14.3}, "nearest_atom_to_that_site_now_A": 2.17, "Ar_to_that_A": 3.92, "over_the_lowest_form_eV": {"r²SCAN": 1.9}}], "lowest_form_over_the_lowest_state_of_Ar_here_eV": {"r²SCAN": 0.03, "PBEsol": 0.16, "RPBE": 0.0}, "main_hops": [{"hop": 1, "between_forms": ["C", "D"], "atoms_that_move_A": [["Ar", 2.91]], "Ar_at_the_top": {"height_A": 0.25, "neighbours_A": {"Rh": [2.37, 2.37, 2.6, 2.6, 2.84]}, "next_atom_beyond_those_A": 3.03, "Voronoi_volume_A3": 20.0, "Bader_charge_e": -0.06}, "top_over_its_two_ends_eV": {"r²SCAN": [0.5, 0.5]}, "top_over_the_lowest_form_eV": {"r²SCAN": 2.02}}, {"hop": 2, "between_forms": ["F", "B"], "atoms_that_move_A": [["Rh", 2.67], ["Ar", 1.87]], "Ar_at_the_top": {"height_A": 0.44, "neighbours_A": {"Rh": [2.4, 2.6, 2.61, 2.78, 2.91, 2.94, 3.03, 3.05]}, "next_atom_beyond_those_A": 3.18, "Voronoi_volume_A3": 17.4, "Bader_charge_e": -0.1}, "top_over_its_two_ends_eV": {"r²SCAN": [0.14, 1.24]}, "top_over_the_lowest_form_eV": {"r²SCAN": 2.04}}, {"hop": 3, "between_forms": ["E", "one that isn't listed"], "atoms_that_move_A": [["Rh", 2.66]], "Rh_at_the_top": {"height_A": 0.11, "neighbours_A": {"Rh": [2.41, 2.53, 2.58, 2.64, 2.7, 2.73, 2.9]}, "next_atom_beyond_those_A": 3.27, "Voronoi_volume_A3": 17.7, "Bader_charge_e": 0.04}, "top_over_the_lowest_form_eV": {"r²SCAN": 2.17}}, {"hop": 4, "between_forms": ["E", "C"], "atoms_that_move_A": [["Rh", 2.56]], "Rh_at_the_top": {"height_A": 0.16, "neighbours_A": {"Rh": [2.42, 2.51, 2.57, 2.67, 2.75, 2.88, 3.05]}, "next_atom_beyond_those_A": 3.24, "Voronoi_volume_A3": 18.5, "Bader_charge_e": 0.01}, "top_over_its_two_ends_eV": {"r²SCAN": [0.61, 0.67]}, "top_over_the_lowest_form_eV": {"r²SCAN": 2.19}}], "lowest_route_along_[001]": {"hops_in_a_repeat": 6, "repeat_A": {"[001]": 3.8, "[1-30]": 0.0}, "highest_hop": 2, "migration_barrier_eV": {"r²SCAN": 2.04, "PBEsol": 2.04, "RPBE": 2.02}}, "lowest_route_along_[1-30]": {"hops_in_a_repeat": 14, "repeat_A": {"[001]": 0.0, "[1-30]": 6.01}, "highest_hop": 4, "migration_barrier_eV": {"r²SCAN": 2.19, "PBEsol": 2.27, "RPBE": 2.16}}}, {"defect": "Ar as an interstitial, or on a site beside an interstitial Rh atom", "searched": {"PET-MAD": {"starts": 145, "forms": 54, "paths": 736}, "r²SCAN": {"forms": 11, "paths": 6, "further_tops_looked_at": 15}}, "forms": [{"form": "A", "Ar": {"height_A": 0.58, "neighbours_A": {"Rh": [2.61, 2.65, 2.85, 2.9, 2.93, 3.0, 3.01, 3.03, 3.1, 3.12, 3.2, 3.21, 3.24]}, "next_atom_beyond_those_A": 3.42, "Voronoi_volume_A3": 18.2, "from_the_nearest_Rh_site_A": 0.42, "Bader_charge_e": -0.07}, "Rh_atom_farthest_off_a_site": {"height_A": 1.21, "neighbours_A": {"Rh": [2.46, 2.49, 2.5, 2.51, 2.61, 2.67, 2.67, 2.79, 2.87, 3.06]}, "next_atom_beyond_those_A": 3.36, "Voronoi_volume_A3": 14.4, "from_the_nearest_Rh_site_A": 1.52}, "Ar_to_that_A": 4.56, "host_atoms_well_off_their_sites": 4, "over_the_lowest_form_eV": {"r²SCAN": 0.0}}, {"form": "B", "Ar": {"height_A": 2.38, "neighbours_A": {"Rh": [2.65, 2.65, 2.9, 2.9, 2.96, 2.96, 3.01, 3.03, 3.13, 3.14, 3.14, 3.22, 3.23]}, "next_atom_beyond_those_A": 3.43, "Voronoi_volume_A3": 18.4, "from_the_nearest_Rh_site_A": 0.77, "Bader_charge_e": -0.07}, "Rh_atom_farthest_off_a_site": {"height_A": 1.13, "neighbours_A": {"Rh": [2.5, 2.54, 2.55, 2.57, 2.63, 2.66, 2.74, 2.83, 3.03, 3.05], "Ar": [2.9]}, "next_atom_beyond_those_A": 3.67, "Voronoi_volume_A3": 14.8, "from_the_nearest_Rh_site_A": 1.58}, "Ar_to_that_A": 2.9, "host_atoms_well_off_their_sites": 8, "over_the_lowest_form_eV": {"r²SCAN": 0.04}}, {"form": "C", "Ar": {"height_A": 0.6, "neighbours_A": {"Rh": [2.64, 2.65, 2.91, 2.91, 2.96, 2.97, 3.01, 3.04, 3.13, 3.14, 3.15, 3.22, 3.22]}, "next_atom_beyond_those_A": 3.43, "Voronoi_volume_A3": 18.5, "from_the_nearest_Rh_site_A": 0.39, "Bader_charge_e": -0.07}, "Rh_atom_farthest_off_a_site": {"height_A": 1.02, "neighbours_A": {"Rh": [2.47, 2.5, 2.57, 2.6, 2.6, 2.6, 2.6, 2.62, 2.73, 2.73]}, "next_atom_beyond_those_A": 3.53, "Voronoi_volume_A3": 13.5, "from_the_nearest_Rh_site_A": 1.71}, "Ar_to_that_A": 4.34, "host_atoms_well_off_their_sites": 4, "over_the_lowest_form_eV": {"r²SCAN": 0.08}}, {"form": "D", "Ar": {"height_A": 1.46, "neighbours_A": {"Rh": [2.42, 2.45, 2.54, 2.6, 2.82, 2.84, 2.98]}, "next_atom_beyond_those_A": 3.13, "Voronoi_volume_A3": 16.8, "from_the_nearest_Rh_site_A": 1.25, "Bader_charge_e": -0.09}, "Rh_atom_farthest_off_a_site": {"height_A": 0.99, "neighbours_A": {"Rh": [2.47, 2.49, 2.49, 2.51, 2.59, 2.6, 2.7, 2.78, 2.9], "Ar": [2.82]}, "next_atom_beyond_those_A": 3.53, "Voronoi_volume_A3": 14.1, "from_the_nearest_Rh_site_A": 1.72}, "Ar_to_that_A": 2.82, "host_atoms_well_off_their_sites": 3, "over_the_lowest_form_eV": {"r²SCAN": 0.29}}, {"form": "E", "Ar": {"height_A": 1.09, "neighbours_A": {"Rh": [2.45, 2.45]}, "next_atom_beyond_those_A": 2.83, "Voronoi_volume_A3": 17.7, "from_the_nearest_Rh_site_A": 0.7, "Bader_charge_e": -0.08}, "Rh_atom_farthest_off_a_site": {"height_A": 1.3, "neighbours_A": {"Rh": [2.44, 2.45, 2.49, 2.54, 2.59, 2.6, 2.74, 2.74, 2.89, 3.14]}, "next_atom_beyond_those_A": 3.5, "Voronoi_volume_A3": 14.4, "from_the_nearest_Rh_site_A": 1.46}, "Ar_to_that_A": 4.57, "host_atoms_well_off_their_sites": 4, "over_the_lowest_form_eV": {"r²SCAN": 0.84}}, {"form": "F", "Ar": {"height_A": 1.02, "neighbours_A": {"Rh": [2.29, 2.4, 2.41, 2.63, 2.64, 2.65, 2.89, 2.92]}, "next_atom_beyond_those_A": 3.18, "Voronoi_volume_A3": 14.7, "from_the_nearest_Rh_site_A": 1.09, "Bader_charge_e": -0.11}, "Rh_atom_farthest_off_a_site": {"height_A": 0.18, "neighbours_A": {"Ar": [2.29], "Rh": [2.47, 2.5, 2.5, 2.58, 2.58, 2.62, 2.85, 2.88, 2.88]}, "next_atom_beyond_those_A": 3.46, "Voronoi_volume_A3": 13.4, "from_the_nearest_Rh_site_A": 1.46}, "Ar_to_that_A": 2.29, "host_atoms_well_off_their_sites": 1, "over_the_lowest_form_eV": {"r²SCAN": 0.89}}, {"form": "G", "Ar": {"height_A": 0.58, "neighbours_A": {"Rh": [2.45, 2.59, 2.59, 2.72, 2.91, 2.91, 3.03, 3.04, 3.04, 3.14]}, "next_atom_beyond_those_A": 3.15, "Voronoi_volume_A3": 16.5, "from_the_nearest_Rh_site_A": 0.66, "Bader_charge_e": -0.08}, "Rh_atom_farthest_off_a_site": {"height_A": 0.77, "neighbours_A": {"Rh": [2.41, 2.43, 2.43, 2.44, 2.61, 2.61, 2.8, 2.81, 2.82], "Ar": [2.45]}, "next_atom_beyond_those_A": 3.35, "Voronoi_volume_A3": 12.7, "from_the_nearest_Rh_site_A": 1.94}, "Ar_to_that_A": 2.45, "host_atoms_well_off_their_sites": 1, "over_the_lowest_form_eV": {"r²SCAN": 0.99}}], "lowest_form_over_the_lowest_state_of_Ar_here_eV": {"r²SCAN": 0.91, "PBEsol": 0.98, "RPBE": 0.95}, "main_hops": [{"hop": 1, "between_forms": ["E", "D"], "atoms_that_move_A": [["Rh", 1.87], ["Rh", 1.81], ["Rh", 1.51], ["Ar", 1.37], ["Rh", 1.3], ["Rh", 1.29], ["Rh", 1.25], ["Rh", 0.86]], "Ar_at_the_top": {"height_A": 1.39, "neighbours_A": {"Rh": [2.37, 2.67, 2.67, 2.79, 2.86, 2.87, 3.03, 3.14, 3.14]}, "next_atom_beyond_those_A": 3.21, "Voronoi_volume_A3": 17.4, "Bader_charge_e": -0.09}, "top_over_its_two_ends_eV": {"r²SCAN": [0.77, 1.32]}, "top_over_the_lowest_form_eV": {"r²SCAN": 1.61}}, {"hop": 2, "between_forms": ["F", "G"], "atoms_that_move_A": [["Ar", 2.13], ["Rh", 1.87], ["Rh", 1.51]], "Ar_at_the_top": {"height_A": 0.25, "neighbours_A": {"Rh": [2.46, 2.47, 2.5, 2.59, 2.59, 2.66, 2.8, 2.96]}, "next_atom_beyond_those_A": 3.11, "Voronoi_volume_A3": 15.1, "Bader_charge_e": -0.11}, "top_over_its_two_ends_eV": {"r²SCAN": [0.77, 0.68]}, "top_over_the_lowest_form_eV": {"r²SCAN": 1.66}}], "lowest_route_along_[001]": {"hops_in_a_repeat": 4, "repeat_A": {"[001]": 3.8, "[1-30]": 0.0}, "highest_hop": 1, "migration_barrier_eV": {"r²SCAN": 1.61, "PBEsol": 1.6, "RPBE": 1.45}}, "lowest_route_along_[1-30]": {"hops_in_a_repeat": 10, "repeat_A": {"[001]": 0.0, "[1-30]": 6.01}, "highest_hop": 2, "migration_barrier_eV": {"r²SCAN": 1.66, "PBEsol": 1.55, "RPBE": 1.65}}}], "result": {"in the perfect crystal": {"carried_in_r²SCAN_by": "Ar in place of Rh, with one Rh vacancy", "activation_energy_eV": {"r²SCAN": 2.72, "PBEsol": 3.1, "RPBE": 2.54}}, "along [001]": {"carried_in_r²SCAN_by": "Ar in place of Rh, with one Rh vacancy", "activation_energy_eV": {"r²SCAN": 2.06, "PBEsol": 2.2, "RPBE": 2.02}}, "along [1-30]": {"carried_in_r²SCAN_by": "Ar in place of Rh, with one Rh vacancy", "activation_energy_eV": {"r²SCAN": 2.22, "PBEsol": 2.43, "RPBE": 2.16}}, "segregation_energy_eV_negative_if_bound": {"r²SCAN": -2.09, "PBEsol": -2.0, "RPBE": -2.08}, "easiest_top_over_the_lowest_state_in_the_perfect_crystal_eV": {"r²SCAN": -0.03, "PBEsol": 0.2, "RPBE": -0.06}, "easiest_direction_less_the_perfect_crystal_eV": {"r²SCAN": -0.65, "PBEsol": -0.9, "RPBE": -0.52}, "agreement": "The methods agree on the sign. In r²SCAN, PBEsol and RPBE the activation energy is lower along the boundary. They span 0.38 eV, or 42% of the largest.", "with_the_segregation_energy_counted": {"about": "That difference plus the segregation energy is the change in the activation energy of the flux of Ar, while it's dilute and in equilibrium with the perfect crystal. A strongly bound one soon fills its sites, and then gains less.", "easiest_direction_less_the_perfect_crystal_eV": {"r²SCAN": -2.75, "PBEsol": -2.9, "RPBE": -2.6}, "agreement": "The methods agree on the sign. In r²SCAN, PBEsol and RPBE that flux has a lower activation energy along the boundary. They span 0.30 eV, or 10% of the largest."}, "log10_rates": {"about": "The common logarithm of (kT/h) exp(−E/kT), per second, with that activation energy as E. The prefactor is assumed, and entropies and correlation are left out, so it may be off by a few powers of ten.", "at_100_C": {"easiest direction": {"r²SCAN": -14.9, "PBEsol": -16.8, "RPBE": -14.4, "spread": 2.4}, "perfect crystal": {"r²SCAN": -23.8, "PBEsol": -29.0, "RPBE": -21.4, "spread": 7.6}}, "at_400_C": {"easiest direction": {"r²SCAN": -2.3, "PBEsol": -3.3, "RPBE": -2.0, "spread": 1.3}, "perfect crystal": {"r²SCAN": -7.2, "PBEsol": -10.1, "RPBE": -5.9, "spread": 4.2}}}}, "structures": {"of": "Ar in place of Rh, with one Rh vacancy, at the boundary, relaxed in r²SCAN", "cell_A": [[7.6012, 6.0093, 0.0], [-7.6012, 6.0093, 0.0], [0.0, 0.0, 23.541]], "boundary_at_z_A": 11.77, "symbols": "Rh Rh Rh Rh Rh Rh Rh Rh Rh Rh Rh Rh Rh Rh Rh Rh Rh Rh Rh Rh Rh Rh Rh Rh Rh Rh Rh Rh Rh Rh Rh Rh Rh Rh Rh Rh Rh Rh Rh Rh Rh Rh Rh Rh Rh Rh Rh Rh Rh Rh Rh Rh Rh Rh Rh Rh Rh Rh Rh Rh Rh Rh Rh Rh Rh Rh Rh Rh Rh Rh Rh Rh Rh Rh Rh Rh Rh Rh Rh Rh Rh Rh Rh Rh Rh Rh Rh Rh Rh Rh Rh Rh Rh Rh Rh Rh Rh Rh Rh Rh Rh Rh Rh Rh Rh Rh Rh Rh Rh Rh Rh Rh Rh Rh Rh Rh Rh Rh Rh Rh Rh Rh Rh Rh Rh Rh Rh Rh Rh Rh Rh Rh Rh Rh Rh Rh Rh Rh Rh Rh Rh Rh Rh Rh Rh Rh Rh Rh Rh Rh Ar", "lowest_form_A": [[-1.9, 8.8, 0.58], [-3.8, 6.89, 0.99], [-1.9, 11.11, 1.77], [-1.9, 8.11, 21.77], [-3.8, 9.9, 22.55], [-1.9, 11.8, 22.96], [1.9, 2.79, 0.58], [0.0, 0.88, 0.99], [1.9, 5.11, 1.77], [1.9, 2.1, 21.77], [0.0, 3.89, 22.55], [1.9, 5.79, 22.96], [1.9, 8.8, 0.58], [0.0, 6.89, 0.99], [1.9, 11.11, 1.77], [1.9, 8.11, 21.77], [0.0, 9.9, 22.55], [1.9, 11.8, 22.96], [5.7, 8.8, 0.58], [3.8, 6.89, 0.99], [5.7, 11.11, 1.77], [5.7, 8.11, 21.77], [3.8, 9.9, 22.55], [5.7, 11.8, 22.96], [-3.8, 9.32, 2.27], [-1.9, 7.54, 2.86], [-3.8, 11.74, 3.48], [-1.9, 9.94, 4.13], [-3.8, 8.15, 4.69], [-1.9, 6.36, 5.27], [-3.81, 10.58, 5.9], [-1.9, 8.77, 6.5], [-3.8, 6.98, 7.09], [-1.9, 11.22, 7.68], [-3.81, 9.4, 8.28], [-1.9, 7.58, 8.91], [-3.8, 11.82, 9.51], [-1.9, 10.01, 10.01], [-3.78, 8.28, 10.68], [-1.9, 9.22, 12.38], [-3.83, 11.07, 12.73], [-3.77, 8.63, 14.1], [-1.9, 10.41, 14.66], [-3.78, 6.23, 15.26], [-1.9, 8.02, 15.87], [-3.81, 9.85, 16.46], [-1.9, 11.66, 17.04], [-3.8, 7.45, 17.66], [-1.9, 9.27, 18.26], [-3.82, 11.07, 18.84], [-1.9, 6.86, 19.43], [-3.8, 8.67, 20.05], [-1.9, 10.49, 20.67], [-3.8, 6.29, 21.28], [0.0, 3.32, 2.27], [1.9, 1.52, 2.86], [-0.0, 5.73, 3.48], [1.9, 3.93, 4.11], [-0.0, 2.14, 4.69], [1.9, 0.36, 5.26], [-0.0, 4.56, 5.9], [1.9, 2.76, 6.5], [-0.0, 0.98, 7.09], [1.9, 5.2, 7.68], [-0.01, 3.41, 8.32], [1.89, 1.61, 8.9], [-0.02, 5.83, 9.53], [1.9, 4.03, 10.06], [-0.0, 2.2, 10.74], [1.89, 0.37, 11.19], [2.02, 3.01, 12.36], [0.13, 4.61, 12.1], [1.97, 0.75, 13.59], [0.03, 2.59, 14.04], [1.87, 4.39, 14.6], [0.02, 0.21, 15.26], [1.91, 2.04, 15.89], [-0.01, 3.84, 16.44], [1.89, 5.63, 17.04], [-0.0, 1.44, 17.66], [1.89, 3.26, 18.27], [-0.0, 5.06, 18.86], [1.9, 0.85, 19.44], [-0.0, 2.66, 20.06], [1.9, 4.49, 20.69], [-0.0, 0.28, 21.27], [0.0, 9.32, 2.27], [1.9, 7.53, 2.86], [-0.0, 11.74, 3.48], [1.9, 9.94, 4.11], [0.0, 8.15, 4.69], [1.9, 6.36, 5.26], [0.01, 10.58, 5.9], [1.9, 8.77, 6.5], [-0.0, 6.98, 7.09], [1.9, 11.21, 7.68], [0.0, 9.4, 8.28], [1.9, 7.62, 8.9], [-0.0, 11.82, 9.51], [1.89, 10.03, 10.06], [-0.03, 8.28, 10.69], [1.91, 6.38, 11.19], [1.78, 9.01, 12.36], [0.02, 11.07, 12.73], [1.82, 6.76, 13.59], [-0.04, 8.63, 14.1], [1.92, 10.4, 14.6], [-0.03, 6.23, 15.26], [1.89, 8.04, 15.89], [0.0, 9.85, 16.46], [1.9, 11.64, 17.04], [-0.01, 7.45, 17.66], [1.91, 9.27, 18.27], [0.01, 11.07, 18.84], [1.9, 6.86, 19.44], [-0.0, 8.67, 20.05], [1.9, 10.5, 20.69], [0.0, 6.29, 21.28], [3.8, 9.33, 2.27], [5.7, 7.53, 2.86], [3.8, 11.74, 3.48], [5.7, 9.94, 4.12], [3.8, 8.15, 4.69], [5.7, 6.36, 5.27], [3.8, 10.57, 5.9], [5.7, 8.78, 6.52], [3.8, 7.0, 7.09], [5.7, 11.21, 7.71], [3.81, 9.42, 8.32], [5.7, 7.61, 8.92], [3.82, 11.84, 9.53], [5.7, 10.04, 10.09], [3.8, 8.22, 10.74], [5.7, 6.3, 11.2], [5.69, 9.0, 12.39], [3.65, 10.64, 12.14], [5.7, 6.76, 13.6], [3.76, 8.59, 14.05], [5.69, 10.39, 14.63], [3.77, 6.22, 15.26], [5.7, 8.05, 15.87], [3.8, 9.85, 16.44], [5.7, 11.64, 17.02], [3.8, 7.45, 17.66], [5.7, 9.27, 18.28], [3.8, 11.06, 18.86], [5.7, 6.86, 19.43], [3.8, 8.67, 20.06], [5.7, 10.5, 20.69], [3.8, 6.28, 21.27], [-1.9, 6.43, 12.43]], "top_of_the_easiest_route_A": [[-1.9, 8.8, 0.58], [-3.8, 6.89, 0.99], [-1.9, 11.11, 1.77], [-1.9, 8.11, 21.77], [-3.8, 9.9, 22.55], [-1.9, 11.8, 22.96], [1.9, 2.79, 0.58], [0.0, 0.88, 0.99], [1.9, 5.11, 1.77], [1.9, 2.1, 21.77], [0.0, 3.89, 22.55], [1.9, 5.79, 22.96], [1.9, 8.8, 0.58], [0.0, 6.89, 0.99], [1.9, 11.11, 1.77], [1.9, 8.11, 21.77], [0.0, 9.9, 22.55], [1.9, 11.8, 22.96], [5.7, 8.8, 0.58], [3.8, 6.89, 0.99], [5.7, 11.11, 1.77], [5.7, 8.11, 21.77], [3.8, 9.9, 22.55], [5.7, 11.8, 22.96], [-3.8, 9.31, 2.26], [-1.91, 7.52, 2.85], [-3.8, 11.72, 3.48], [-1.92, 9.9, 4.12], [-3.82, 8.12, 4.67], [-1.91, 6.32, 5.26], [-3.83, 10.54, 5.88], [-1.92, 8.74, 6.5], [-3.83, 6.94, 7.06], [-1.92, 11.11, 7.71], [-3.85, 9.34, 8.24], [-1.96, 7.62, 8.86], [-3.82, 11.64, 9.55], [-3.62, 8.97, 10.72], [-1.74, 9.45, 12.18], [-3.85, 11.12, 12.7], [-1.82, 6.97, 13.6], [-3.73, 8.73, 13.98], [-1.87, 10.52, 14.6], [-3.78, 6.33, 15.26], [-1.88, 8.12, 15.88], [-3.78, 9.91, 16.44], [-1.89, 11.7, 17.03], [-3.79, 7.51, 17.66], [-1.89, 9.31, 18.28], [-3.79, 11.1, 18.85], [-1.89, 6.89, 19.43], [-3.8, 8.7, 20.06], [-1.89, 10.52, 20.69], [-3.8, 6.3, 21.27], [-0.01, 3.3, 2.27], [1.9, 1.5, 2.85], [-0.01, 5.7, 3.48], [1.89, 3.9, 4.1], [-0.01, 2.1, 4.7], [1.88, 0.31, 5.26], [-0.02, 4.51, 5.88], [1.87, 2.7, 6.49], [-0.01, 0.9, 7.1], [1.86, 5.14, 7.64], [-0.03, 3.32, 8.28], [1.9, 1.54, 8.93], [-0.06, 5.77, 9.46], [1.76, 3.96, 9.99], [-0.03, 2.07, 10.79], [1.93, 0.26, 11.18], [1.9, 3.15, 12.34], [0.08, 5.04, 12.82], [1.94, 0.89, 13.56], [0.0, 2.68, 14.04], [1.93, 4.48, 14.63], [0.01, 0.3, 15.26], [1.94, 2.11, 15.87], [0.01, 3.9, 16.45], [1.92, 5.69, 17.04], [0.02, 1.5, 17.65], [1.91, 3.3, 18.28], [0.01, 5.1, 18.86], [1.91, 0.88, 19.43], [0.01, 2.69, 20.06], [1.91, 4.51, 20.69], [0.0, 0.29, 21.27], [-0.0, 9.31, 2.26], [1.89, 7.52, 2.85], [-0.01, 11.71, 3.48], [1.89, 9.91, 4.11], [-0.02, 8.12, 4.68], [1.88, 6.32, 5.26], [-0.01, 10.52, 5.9], [1.88, 8.7, 6.5], [-0.04, 6.94, 7.08], [1.88, 11.12, 7.64], [-0.03, 9.34, 8.32], [1.89, 7.51, 8.92], [0.01, 11.71, 9.49], [1.88, 9.92, 10.02], [0.02, 8.23, 10.75], [1.82, 6.27, 11.18], [1.91, 9.19, 12.37], [0.09, 11.18, 12.77], [1.92, 6.89, 13.56], [0.01, 8.73, 14.03], [1.91, 10.49, 14.66], [0.03, 6.31, 15.27], [1.92, 8.11, 15.89], [0.02, 9.91, 16.46], [1.91, 11.71, 17.04], [0.01, 7.5, 17.66], [1.91, 9.31, 18.28], [0.01, 11.1, 18.85], [1.91, 6.89, 19.43], [0.0, 8.7, 20.06], [1.9, 10.51, 20.69], [0.0, 6.3, 21.28], [3.8, 9.31, 2.27], [5.69, 7.51, 2.87], [3.8, 11.71, 3.48], [5.69, 9.9, 4.11], [3.78, 8.11, 4.7], [5.69, 6.31, 5.29], [3.79, 10.51, 5.88], [5.68, 8.71, 6.52], [3.78, 6.9, 7.1], [5.68, 11.16, 7.69], [3.78, 9.29, 8.28], [5.68, 7.45, 8.94], [3.71, 11.68, 9.36], [5.68, 9.86, 9.97], [3.82, 8.06, 10.82], [5.73, 6.01, 11.15], [5.71, 9.23, 12.35], [3.7, 11.02, 12.89], [5.72, 6.89, 13.48], [3.82, 8.67, 14.05], [5.72, 10.52, 14.62], [3.83, 6.3, 15.24], [5.72, 8.1, 15.87], [3.82, 9.91, 16.46], [5.72, 11.7, 17.04], [3.82, 7.5, 17.66], [5.72, 9.31, 18.28], [3.81, 11.11, 18.86], [5.71, 6.89, 19.43], [3.81, 8.7, 20.06], [5.71, 10.52, 20.69], [3.8, 6.3, 21.27], [-2.36, 6.42, 11.33]]}, "notes_on_the_results": {"doubts": ["For Ar as an interstitial, or on a site beside an interstitial Rh atom, at the boundary: its highest hop along [001] moves 8 atoms at once, by 11.3 Å in all, in a cell only 9.7 Å wide, so its barrier may depend on that width."]}, "run_times": ["search for forms and paths on the learned potential PET-MAD, 24 runs (107 to 153 atoms): 2 to 1,211 s each on 8 vCPUs (AMD EPYC, Intel Xeon).", "search for forms and paths on the learned potential PET-MAD, 2 runs (151 to 153 atoms): 1,774 to 5,547 s each on 16 vCPUs (AMD EPYC).", "force constants on the learned potential PET-MAD, from which DFT's optimiser starts, 16 runs (151 to 153 atoms): 40 to 208 s each on 8 vCPUs (AMD EPYC, Intel Xeon).", "r²SCAN relaxations of forms, paths and saddles in the DFT code, 20 runs (151 to 153 atoms): 20 to 180 s each on one H100.", "r²SCAN single point, with a search for lower electronic states, in the DFT code, 24 runs (107 to 153 atoms): 33 to 63 s each on one H100.", "PBEsol stresses of the perfect crystal, for its lattice, in the DFT code (1 atoms): 6 s on 16 vCPUs (AMD EPYC).", "PBEsol single point, with a search for lower electronic states, in the DFT code, 9 runs (151 to 153 atoms): 24 to 29 s each on one H100.", "RPBE stresses of the perfect crystal, for its lattice, in the DFT code (1 atoms): 5 s on 16 vCPUs (AMD EPYC).", "RPBE single point, with a search for lower electronic states, in the DFT code, 9 runs (151 to 153 atoms): 26 to 29 s each on one H100.", "r²SCAN single point, with a search for lower electronic states, in the DFT code, 2 runs (108 to 152 atoms): 39 to 40 s each on one H200.", "PBEsol single point, with a search for lower electronic states, in the DFT code (152 atoms): 24 s on one H200.", "RPBE single point, with a search for lower electronic states, in the DFT code (152 atoms): 23 s on one H200.", "r²SCAN relaxations of forms, paths and saddles in the DFT code, 4 runs (107 to 108 atoms): 312 to 669 s each on 8 vCPUs (AMD EPYC 9755).", "PBEsol single point, with a search for lower electronic states, in the DFT code, 4 runs (107 to 108 atoms): 139 to 420 s each on 8 vCPUs (AMD EPYC, AMD EPYC 9755).", "RPBE single point, with a search for lower electronic states, in the DFT code, 4 runs (107 to 108 atoms): 259 to 542 s each on 8 vCPUs (AMD EPYC, AMD EPYC 9755)."]}